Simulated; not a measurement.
{"material": "P6₃/mmc Nb₄AlC₃(0001) on Pnma BaH₂(100)", "family": "metals on semiconductors and insulators", "design": {"substrate": "BaH2", "film": "Nb4AlC3", "fit": 1}, "method": "One abrupt interface between two stoichiometric slabs in vacuum, at 0 K, with the film strained to the substrate. Indices are on the axes of each space group's standard setting. Each crystal was relaxed beforehand in r²SCAN+rVV10 in VASP. The learned potential PET-MAD ranked its faces and endings, and with D3 chose the arrangement, and but for magnetic metals and some other magnets set the film's thinning and inner displacements and each slab's far face, which DFT holds as they are. r²SCAN+rVV10 in our DFT code (PAW, 480 eV, dipole correction) relaxed up to 6 Å on each side of the interface, and the same atoms of each slab alone, for up to three pairs of endings. The values are those of the pair with the highest work of separation less the cost of its two cuts, which is the potential's less what the bare slabs gain in DFT. Band edges are those of the unstrained bulk crystals in HSE06, plus any spin–orbit shift from r²SCAN in VASP, lined up by the atoms' potentials in each slab's middle, and followed to the interface along any field there.", "check_against_measurements": {"summary": "The barriers were compared with published measurements on 249 pairs, whatever face was measured and with a pair's two barriers related by its measured gap, and were 0.45 eV off for electrons and 0.53 for holes (root mean square), with the largest misses on wide gaps. Their differences between two substrates under one metal beat predicting none, though for electrons only narrowly without the gaps of over 5 eV, but those between two metals on one substrate didn't: they were 0.44 eV off against 0.38, though 70% of those measured at 0.2 eV or more had the right sign. The works were compared with those of 62 pairs, mostly from liquid drops on ceramics or glass and then raised by 28% (the median by which the solid metals' calculated surface energies exceed their liquids' measured surface tensions), and were 0.76 J/m² too high on average, most of all on nitrides, SiC and diamond, and their differences were worse than predicting none (1.04 against 0.54 J/m²). The dipole is unchecked. Where two metals' barriers were calculated to differ by 0.65 eV or more, the measured difference was typically a third of that, so a ranking of metals is the calculation's, and may not hold in real contacts. The 25 electron barriers that were calculated at 0.6 eV or less, with 1.5 eV or more for holes, were 0.5 eV too low on average. About a fifth of the library was added after this comparison: most of its magnets, ordered alloys and semimetals, every crystal of over 24 atoms, and those with Pr, Nd or a noble gas. Eleven electron barriers with those metals, seven of them Cr's, were then 0.77 eV off, or 0.43 without Cr on BN, which was 2.2 eV too low. Three more were stopped unfinished.", "properties": {"electron barrier": {"bar": "missed, with an error in a change of substrate of 0.63 eV, against a bar of 0.40 and 1.31 for predicting no change", "least_change_taken_as_resolved": "0.65 eV"}, "hole barrier": {"bar": "missed, with an error in a change of substrate of 0.80 eV, against a bar of 0.40 and 1.71 for predicting no change", "least_change_taken_as_resolved": "0.8 eV"}}, "failed": {"a barrier's change between two metals on one substrate": "an error of 0.44 eV, against a bar of 0.40 and 0.38 for predicting no change", "work of separation": "an error in a change of 1.04 J/m², against a bar of 0.45 and 0.54 for predicting no change"}}, "known_limit": "Against measurements of liquid metals on crystals with a gap, this method's works of separation did worse than predicting no change. They are those of ideal, clean faces, and can be many times the measured ones, above all on diamond, SiC and nitrides.", "warnings": ["Nothing tests how far the two crystals would react in time, or whether this interface could be grown. Other faces, endings or oxygen contents can give very different values."], "caution": "Some of these results are doubtful; see the notes after them.", "substrate": {"formula": "BaH2", "space_group": "Pnma", "lattice_lengths_A": [6.746, 4.127, 7.827], "face": "(100)", "cells_in_the_ending": 1, "outer_planes_before_relaxing": "H, H at 0.8 Å, Ba₂ at 1.5 Å, H at 2.2 Å", "on_the_relaxed_bare_face": "each element's outermost atom lies at a depth of 0.0 Å for H and 0.9 Å for Ba", "hse06_gap_eV": 3.88, "r2scan_rvv10_gap_without_spin_orbit_coupling_eV": 3.29, "spin_orbit_coupling_included": true, "bare_ionisation_energy_eV": 5.55, "bare_electron_affinity_eV": 1.67}, "film": {"formula": "Nb4AlC3", "space_group": "P6_3/mmc", "lattice_lengths_A": [3.135, 3.135, 24.262], "face": "(0001)", "cells_in_the_ending": 1, "outer_planes_before_relaxing": "Nb, C at 1.2 Å, Nb at 2.5 Å", "on_the_relaxed_bare_face": "each element's outermost atom lies at a depth of 0.0 Å for Nb, 1.1 Å for C and 9.8 Å for Al", "note": "The lattice lengths are the unstrained crystal's, and the bare levels the strained film's.", "bare_work_function_eV": 4.6}, "fit": "15 cells of Nb₄AlC₃(0001) on 4 of BaH₂(100), with [25-70] along [021], in 129.2 Å² and 264 atoms; the film is strained by +1.3% and −0.1% in the plane and −0.4% along its normal", "values": {"electron_barrier_eV": 0.84, "hole_barrier_eV": 3.05, "work_of_separation_J_per_m2": 1.78, "shortest_distance_across_A": 1.91, "interface_dipole_eV": 2.09}, "standard_errors": {}, "definitions": {"electron_barrier_eV": "The substrate's conduction edge less the Fermi level.", "hole_barrier_eV": "The Fermi level less the substrate's valence edge.", "work_of_separation_J_per_m2": "The energy to part the interface into two relaxed slabs, with the film still strained.", "shortest_distance_across_A": "The shortest distance between an atom of the substrate and one of the film.", "interface_dipole_eV": "How far joining raises the film's levels against the substrate's, from where a common vacuum level puts them."}, "search": ["the learned potential PET-MAD, with D3's dispersion, relaxed 32 placings of 2 pairs of endings, and has a work of separation of 1.77 J/m² for this one", "BaH₂ ends, before relaxing and in one cell of its face, in H, H at 0.8 Å, Ba₂ at 1.5 Å, H at 2.2 Å", "Nb₄AlC₃ ends, before relaxing and in one cell of its face, in Nb, C at 1.2 Å, Nb at 2.5 Å"], "other_endings": ["in the same DFT with Nb₄AlC₃ ending in Al, Nb at 2.3 Å, which ranks 0.34 J/m² behind: electron barrier 1.34 eV, hole barrier 2.55 eV, dipole +1.26 eV and work of separation 1.47 J/m², with a bare work function of 4.27 eV for Nb₄AlC₃ and Al–H nearest across (its joined cell's furthest atom, of H, moved 1.45 Å; less sure, for a rearranged joined cell)"], "bonding": "shortest distance across 1.91 Å (Nb–H, the film's atom first); contacts within 1.17 times their covalent radii and 0.7 Å of both atoms' shortest: Nb–H 12.4 per nm² at 1.91–2.26 Å, Nb–Ba 3.9 per nm² at 3.01–4.10 Å", "structure": {"cell_A": [[8.255, 7.827, 0.0], [-8.255, 7.827, 0.0], [0.0, 0.0, 44.8]], "symbols": "H H Ba Ba H H H H Ba Ba H H H H Ba Ba H H H H Ba Ba H H H H Ba Ba H H H H Ba Ba H H H H Ba Ba H H H H Ba Ba H H H H Ba Ba H H H H Ba Ba H H H H Ba Ba H H H H Ba Ba H H H H Ba Ba H H H H Ba Ba H H H H Ba Ba H H H H Ba Ba H H H H Ba Ba H H H H Ba Ba H H H H Ba Ba H H H H Ba Ba H H H H Ba Ba H H H H Ba Ba H H H H Ba Ba H H H H Ba Ba H H Al Nb C Nb C Nb C Nb Al Nb C Nb C Nb C Nb Al Nb C Nb C Nb C Nb Al Nb C Nb C Nb C Nb Al Nb C Nb C Nb C Nb Al Nb C Nb C Nb C Nb Al Nb C Nb C Nb C Nb Al Nb C Nb C Nb C Nb Al Nb C Nb C Nb C Nb Al Nb C Nb C Nb C Nb Al Nb C Nb C Nb C Nb Al Nb C Nb C Nb C Nb Al Nb C Nb C Nb C Nb Al Nb C Nb C Nb C Nb Al Nb C Nb C Nb C Nb", "substrate_atoms": 144, "positions_from_the_learned_potential_A": [[-1.03, 13.16, 6.9], [-1.03, 8.44, 7.24], [5.17, 6.83, 7.84], [-1.03, 10.86, 8.18], [-3.09, 12.21, 8.82], [-3.09, 9.24, 9.48], [-1.03, 14.21, 9.96], [-1.03, 11.19, 10.76], [-3.09, 12.65, 11.39], [-1.03, 8.7, 11.48], [5.16, 7.28, 12.15], [-3.1, 10.31, 12.94], [-1.03, 13.17, 13.34], [-1.03, 8.38, 14.12], [5.16, 6.93, 14.76], [-1.03, 10.85, 14.89], [-3.1, 12.29, 15.53], [-3.1, 9.25, 16.31], [-1.03, 14.23, 16.71], [-1.03, 11.19, 17.49], [-3.1, 12.63, 18.13], [-1.03, 8.72, 18.26], [5.16, 7.28, 18.9], [-3.1, 10.31, 19.68], [-1.03, 13.17, 20.08], [-1.03, 8.38, 20.86], [5.17, 6.96, 21.51], [-1.05, 10.86, 21.61], [-3.1, 12.33, 22.25], [-3.01, 9.17, 23.1], [-1.02, 14.35, 23.63], [-1.07, 11.26, 24.21], [5.1, 4.94, 24.91], [-1.0, 8.79, 24.93], [5.02, 7.32, 26.08], [-2.55, 10.3, 26.91], [3.1, 5.33, 6.9], [-5.15, 8.44, 7.24], [1.04, 6.83, 7.84], [3.1, 3.04, 8.18], [1.03, 4.38, 8.82], [1.03, 1.41, 9.48], [3.1, 6.38, 9.96], [3.1, 3.36, 10.76], [1.03, 4.82, 11.39], [-5.16, 8.7, 11.48], [1.03, 7.28, 12.15], [1.03, 2.49, 12.94], [3.1, 5.34, 13.34], [-5.16, 8.38, 14.12], [1.03, 6.93, 14.76], [3.1, 3.02, 14.89], [1.03, 4.46, 15.53], [1.03, 1.43, 16.31], [3.1, 6.4, 16.71], [3.1, 3.36, 17.49], [1.03, 4.81, 18.13], [-5.16, 8.72, 18.26], [1.03, 7.28, 18.9], [1.03, 2.49, 19.68], [3.1, 5.34, 20.08], [-5.16, 8.38, 20.86], [1.02, 6.92, 21.49], [3.1, 3.05, 21.58], [1.02, 4.45, 22.26], [1.03, 1.44, 23.11], [3.07, 6.46, 23.53], [3.14, 3.45, 24.12], [1.02, 4.7, 24.9], [-5.12, 8.8, 24.87], [1.02, 7.29, 26.78], [1.44, 2.4, 26.17], [-5.15, 5.33, 6.9], [3.1, 8.44, 7.24], [1.04, 14.66, 7.84], [3.1, 10.86, 8.18], [1.03, 12.21, 8.82], [1.03, 9.24, 9.48], [-5.16, 6.38, 9.96], [3.1, 11.19, 10.76], [1.03, 12.65, 11.39], [3.1, 8.7, 11.48], [-7.22, 7.28, 12.15], [1.03, 10.31, 12.94], [-5.16, 5.34, 13.34], [3.1, 8.38, 14.12], [-7.22, 6.93, 14.76], [3.1, 10.85, 14.89], [1.03, 12.29, 15.53], [1.03, 9.25, 16.31], [-5.16, 6.4, 16.71], [3.1, 11.19, 17.49], [1.03, 12.63, 18.13], [3.1, 8.72, 18.26], [-7.22, 7.28, 18.9], [1.03, 10.31, 19.68], [-5.16, 5.34, 20.08], [3.1, 8.38, 20.86], [-7.23, 6.95, 21.5], [3.07, 10.86, 21.6], [1.0, 12.31, 22.25], [1.01, 9.18, 23.12], [-5.14, 6.42, 23.5], [3.0, 11.23, 24.15], [1.0, 12.74, 24.9], [3.15, 8.79, 24.98], [-6.76, 7.25, 26.12], [1.02, 10.18, 26.79], [-1.03, 5.33, 6.9], [7.23, 8.44, 7.24], [-3.09, 6.83, 7.84], [-1.03, 3.04, 8.18], [-3.09, 4.38, 8.82], [5.16, 9.24, 9.48], [-1.03, 6.38, 9.96], [-1.03, 3.36, 10.76], [-3.09, 4.82, 11.39], [7.22, 8.7, 11.48], [-3.1, 7.28, 12.15], [5.16, 10.31, 12.94], [-1.03, 5.34, 13.34], [7.22, 8.38, 14.12], [-3.1, 6.93, 14.76], [-1.03, 3.02, 14.89], [-3.1, 4.46, 15.53], [5.16, 9.25, 16.31], [-1.03, 6.4, 16.71], [-1.03, 3.36, 17.49], [-3.1, 4.81, 18.13], [7.22, 8.72, 18.26], [-3.1, 7.28, 18.9], [5.16, 10.31, 19.68], [-1.03, 5.34, 20.08], [7.22, 8.38, 20.86], [-3.09, 6.9, 21.49], [-1.04, 2.99, 21.65], [-3.11, 4.44, 22.28], [5.18, 9.24, 23.13], [-1.04, 6.44, 23.56], [-1.06, 3.34, 24.24], [-3.17, 4.68, 24.93], [-1.0, 0.95, 25.27], [-2.54, 7.2, 26.9], [5.03, 10.17, 26.13], [-1.68, 11.88, 37.9], [-0.77, 13.45, 35.69], [0.15, 11.88, 34.53], [-1.68, 11.88, 33.23], [-0.76, 13.45, 31.9], [0.16, 11.88, 30.6], [-1.67, 11.89, 29.28], [-0.75, 13.44, 28.16], [1.07, 10.32, 37.9], [1.98, 11.88, 35.69], [2.9, 10.32, 34.53], [1.07, 10.32, 33.23], [2.0, 11.88, 31.89], [2.95, 10.3, 30.57], [1.11, 10.33, 29.33], [2.02, 11.83, 28.11], [3.82, 8.75, 37.9], [4.73, 10.32, 35.69], [5.65, 8.75, 34.53], [3.82, 8.75, 33.23], [4.75, 10.31, 31.91], [5.63, 8.75, 30.56], [3.83, 8.75, 29.19], [4.78, 10.31, 28.04], [-4.44, 10.32, 37.9], [-3.52, 11.88, 35.69], [-2.6, 10.32, 34.53], [-4.43, 10.32, 33.23], [-3.51, 11.88, 31.89], [-2.59, 10.3, 30.6], [-4.45, 10.31, 29.23], [-3.49, 11.85, 28.16], [-1.68, 8.75, 37.9], [-0.77, 10.32, 35.69], [0.15, 8.75, 34.53], [-1.68, 8.75, 33.23], [-0.76, 10.31, 31.9], [0.16, 8.75, 30.57], [-1.65, 8.75, 29.27], [-0.7, 10.33, 28.13], [1.07, 7.19, 37.9], [1.98, 8.75, 35.69], [2.9, 7.19, 34.53], [1.07, 7.19, 33.23], [2.0, 8.75, 31.9], [2.96, 7.19, 30.57], [1.11, 7.17, 29.33], [1.91, 8.75, 28.12], [3.82, 5.62, 37.9], [4.73, 7.19, 35.69], [5.65, 5.62, 34.53], [3.82, 5.62, 33.23], [4.75, 7.19, 31.91], [5.64, 5.64, 30.58], [3.83, 5.62, 29.23], [4.78, 7.19, 28.02], [-7.19, 8.75, 37.9], [1.98, 2.49, 35.69], [-5.35, 8.75, 34.53], [-7.18, 8.75, 33.23], [2.01, 2.48, 31.9], [-5.34, 8.75, 30.5], [-7.14, 8.75, 29.23], [1.94, 2.52, 28.03], [-4.44, 7.19, 37.9], [-3.52, 8.75, 35.69], [-2.6, 7.19, 34.53], [-4.43, 7.19, 33.23], [-3.52, 8.75, 31.9], [-2.6, 7.2, 30.6], [-4.45, 7.19, 29.22], [-3.44, 8.75, 28.11], [-1.68, 5.62, 37.9], [-0.77, 7.19, 35.69], [0.15, 5.62, 34.53], [-1.68, 5.62, 33.23], [-0.77, 7.19, 31.9], [0.16, 5.62, 30.6], [-1.67, 5.62, 29.29], [-0.7, 7.17, 28.12], [1.07, 4.06, 37.9], [1.98, 5.62, 35.69], [2.9, 4.06, 34.53], [1.07, 4.06, 33.23], [2.0, 5.62, 31.89], [2.9, 4.04, 30.56], [1.09, 4.09, 29.24], [2.02, 5.68, 28.1], [1.07, 13.45, 37.9], [-6.27, 7.19, 35.69], [-5.35, 5.62, 34.53], [1.07, 13.45, 33.23], [-6.25, 7.19, 31.9], [-5.35, 5.65, 30.57], [1.08, 13.41, 29.24], [-6.32, 7.16, 28.01], [3.82, 11.88, 37.9], [-3.52, 5.62, 35.69], [-2.6, 4.06, 34.53], [3.82, 11.88, 33.23], [-3.51, 5.62, 31.89], [-2.62, 4.04, 30.58], [3.83, 11.88, 29.25], [-3.49, 5.66, 28.15], [-1.68, 2.49, 37.9], [-0.77, 4.06, 35.69], [0.15, 2.49, 34.53], [-1.68, 2.49, 33.23], [-0.76, 4.05, 31.9], [0.2, 2.49, 30.6], [-1.67, 2.51, 29.29], [-0.76, 4.07, 28.17], [6.57, 7.19, 37.9], [-0.77, 0.93, 35.69], [0.15, 15.01, 34.53], [6.57, 7.19, 33.23], [-0.76, 0.92, 31.89], [0.2, 15.02, 30.6], [6.58, 7.16, 29.28], [-0.76, 0.92, 28.25]], "relaxed_positions_A": [[-1.03, 13.16, 6.9], [-1.03, 8.44, 7.24], [5.17, 6.83, 7.84], [-1.03, 10.86, 8.18], [-3.09, 12.21, 8.82], [-3.09, 9.24, 9.48], [-1.03, 14.21, 9.96], [-1.03, 11.19, 10.76], [-3.09, 12.65, 11.39], [-1.03, 8.7, 11.48], [5.16, 7.28, 12.15], [-3.1, 10.31, 12.94], [-1.03, 13.17, 13.34], [-1.03, 8.38, 14.12], [5.16, 6.93, 14.76], [-1.03, 10.85, 14.89], [-3.1, 12.29, 15.53], [-3.1, 9.25, 16.31], [-1.03, 14.23, 16.71], [-1.03, 11.19, 17.49], [-3.1, 12.63, 18.13], [-1.03, 8.72, 18.26], [5.16, 7.28, 18.9], [-3.1, 10.31, 19.68], [-1.03, 13.17, 20.08], [-1.03, 8.38, 20.86], [5.17, 6.96, 21.5], [-1.03, 10.85, 21.63], [-3.07, 12.32, 22.21], [-3.0, 9.19, 23.11], [-1.01, 14.31, 23.57], [-1.02, 11.22, 24.21], [5.16, 4.89, 24.88], [-1.0, 8.78, 24.99], [4.93, 7.26, 26.11], [-2.59, 10.27, 26.99], [3.1, 5.33, 6.9], [-5.15, 8.44, 7.24], [1.04, 6.83, 7.84], [3.1, 3.04, 8.18], [1.03, 4.38, 8.82], [1.03, 1.41, 9.48], [3.1, 6.38, 9.96], [3.1, 3.36, 10.76], [1.03, 4.82, 11.39], [-5.16, 8.7, 11.48], [1.03, 7.28, 12.15], [1.03, 2.49, 12.94], [3.1, 5.34, 13.34], [-5.16, 8.38, 14.12], [1.03, 6.93, 14.76], [3.1, 3.02, 14.89], [1.03, 4.46, 15.53], [1.03, 1.43, 16.31], [3.1, 6.4, 16.71], [3.1, 3.36, 17.49], [1.03, 4.81, 18.13], [-5.16, 8.72, 18.26], [1.03, 7.28, 18.9], [1.03, 2.49, 19.68], [3.1, 5.34, 20.08], [-5.16, 8.38, 20.86], [1.03, 6.92, 21.5], [3.12, 3.05, 21.58], [1.03, 4.45, 22.21], [0.99, 1.43, 23.14], [3.08, 6.42, 23.49], [3.2, 3.41, 24.08], [1.11, 4.68, 24.89], [-5.13, 8.78, 24.89], [0.99, 7.21, 26.79], [1.61, 2.48, 26.18], [-5.15, 5.33, 6.9], [3.1, 8.44, 7.24], [1.04, 14.66, 7.84], [3.1, 10.86, 8.18], [1.03, 12.21, 8.82], [1.03, 9.24, 9.48], [-5.16, 6.38, 9.96], [3.1, 11.19, 10.76], [1.03, 12.65, 11.39], [3.1, 8.7, 11.48], [-7.22, 7.28, 12.15], [1.03, 10.31, 12.94], [-5.16, 5.34, 13.34], [3.1, 8.38, 14.12], [-7.22, 6.93, 14.76], [3.1, 10.85, 14.89], [1.03, 12.29, 15.53], [1.03, 9.25, 16.31], [-5.16, 6.4, 16.71], [3.1, 11.19, 17.49], [1.03, 12.63, 18.13], [3.1, 8.72, 18.26], [-7.22, 7.28, 18.9], [1.03, 10.31, 19.68], [-5.16, 5.34, 20.08], [3.1, 8.38, 20.86], [-7.23, 6.95, 21.5], [3.08, 10.87, 21.61], [1.01, 12.32, 22.21], [1.01, 9.2, 23.12], [-5.13, 6.41, 23.45], [3.02, 11.24, 24.14], [1.05, 12.75, 24.88], [3.16, 8.78, 24.95], [-6.64, 7.17, 26.15], [1.02, 10.27, 26.8], [-1.03, 5.33, 6.9], [7.23, 8.44, 7.24], [-3.09, 6.83, 7.84], [-1.03, 3.04, 8.18], [-3.09, 4.38, 8.82], [5.16, 9.24, 9.48], [-1.03, 6.38, 9.96], [-1.03, 3.36, 10.76], [-3.09, 4.82, 11.39], [7.22, 8.7, 11.48], [-3.1, 7.28, 12.15], [5.16, 10.31, 12.94], [-1.03, 5.34, 13.34], [7.22, 8.38, 14.12], [-3.1, 6.93, 14.76], [-1.03, 3.02, 14.89], [-3.1, 4.46, 15.53], [5.16, 9.25, 16.31], [-1.03, 6.4, 16.71], [-1.03, 3.36, 17.49], [-3.1, 4.81, 18.13], [7.22, 8.72, 18.26], [-3.1, 7.28, 18.9], [5.16, 10.31, 19.68], [-1.03, 5.34, 20.08], [7.22, 8.38, 20.86], [-3.08, 6.92, 21.49], [-1.02, 2.99, 21.67], [-3.08, 4.44, 22.25], [5.22, 9.23, 23.15], [-1.03, 6.47, 23.57], [-1.02, 3.38, 24.25], [-3.14, 4.73, 24.89], [-1.05, 0.96, 25.22], [-2.57, 7.21, 26.98], [4.92, 10.23, 26.14], [-1.73, 11.86, 37.91], [-0.82, 13.43, 35.71], [0.1, 11.86, 34.54], [-1.73, 11.86, 33.24], [-0.81, 13.43, 31.93], [0.1, 11.86, 30.61], [-1.73, 11.86, 29.31], [-0.8, 13.41, 28.19], [1.02, 10.3, 37.91], [1.93, 11.86, 35.71], [2.85, 10.3, 34.54], [1.02, 10.3, 33.24], [1.94, 11.86, 31.92], [2.88, 10.3, 30.58], [1.05, 10.29, 29.35], [1.93, 11.81, 28.15], [3.77, 8.73, 37.91], [4.68, 10.3, 35.71], [5.6, 8.73, 34.54], [3.77, 8.73, 33.24], [4.7, 10.3, 31.93], [5.6, 8.73, 30.58], [3.79, 8.73, 29.23], [4.72, 10.31, 28.07], [-4.49, 10.3, 37.91], [-3.57, 11.86, 35.71], [-2.65, 10.3, 34.54], [-4.48, 10.3, 33.24], [-3.56, 11.86, 31.92], [-2.66, 10.3, 30.6], [-4.5, 10.29, 29.25], [-3.53, 11.82, 28.15], [-1.73, 8.73, 37.91], [-0.82, 10.3, 35.71], [0.1, 8.73, 34.54], [-1.73, 8.73, 33.24], [-0.82, 10.3, 31.93], [0.11, 8.73, 30.6], [-1.7, 8.73, 29.28], [-0.77, 10.34, 28.16], [1.02, 7.17, 37.91], [1.93, 8.73, 35.71], [2.85, 7.17, 34.54], [1.02, 7.17, 33.24], [1.95, 8.73, 31.93], [2.88, 7.17, 30.58], [1.05, 7.18, 29.35], [1.88, 8.74, 28.14], [3.77, 5.6, 37.91], [4.68, 7.17, 35.71], [5.6, 5.6, 34.54], [3.77, 5.6, 33.24], [4.69, 7.17, 31.92], [5.6, 5.6, 30.58], [3.78, 5.61, 29.25], [4.72, 7.16, 28.06], [-7.24, 8.73, 37.91], [1.93, 2.47, 35.71], [-5.4, 8.73, 34.54], [-7.23, 8.73, 33.24], [1.94, 2.47, 31.92], [-5.39, 8.73, 30.55], [-7.2, 8.73, 29.27], [1.9, 2.49, 28.07], [-4.49, 7.17, 37.91], [-3.57, 8.73, 35.71], [-2.65, 7.17, 34.54], [-4.48, 7.17, 33.24], [-3.57, 8.73, 31.92], [-2.66, 7.17, 30.59], [-4.5, 7.17, 29.25], [-3.5, 8.73, 28.11], [-1.73, 5.6, 37.91], [-0.82, 7.17, 35.71], [0.1, 5.6, 34.54], [-1.73, 5.6, 33.24], [-0.82, 7.17, 31.93], [0.1, 5.61, 30.6], [-1.73, 5.6, 29.31], [-0.77, 7.13, 28.15], [1.02, 4.04, 37.91], [1.93, 5.6, 35.71], [2.85, 4.04, 34.54], [1.02, 4.04, 33.24], [1.94, 5.6, 31.92], [2.85, 4.04, 30.56], [1.04, 4.05, 29.28], [1.93, 5.66, 28.14], [1.02, 13.43, 37.91], [-6.32, 7.17, 35.71], [-5.4, 5.6, 34.54], [1.02, 13.43, 33.24], [-6.31, 7.17, 31.92], [-5.4, 5.6, 30.56], [1.04, 13.42, 29.28], [-6.35, 7.15, 28.06], [3.77, 11.86, 37.91], [-3.57, 5.6, 35.71], [-2.65, 4.04, 34.54], [3.77, 11.86, 33.24], [-3.56, 5.61, 31.92], [-2.66, 4.04, 30.59], [3.78, 11.85, 29.25], [-3.53, 5.65, 28.15], [-1.73, 2.47, 37.91], [-0.82, 4.04, 35.71], [0.1, 2.47, 34.54], [-1.73, 2.47, 33.24], [-0.81, 4.04, 31.93], [0.12, 2.48, 30.6], [-1.74, 2.48, 29.3], [-0.8, 4.05, 28.19], [6.52, 7.17, 37.91], [-0.82, 0.91, 35.71], [0.1, 14.99, 34.54], [6.52, 7.17, 33.24], [-0.81, 0.91, 31.92], [0.12, 14.99, 30.59], [6.52, 7.16, 29.29], [-0.8, 0.9, 28.21]], "largest_force_eV_per_A": 0.067}, "notes_on_the_results": {"warnings": ["The joined cell has rearranged, moving an atom of H in BaH₂ by 1.4 Å, and another search could end elsewhere."]}, "run_times": ["structure search with the learned potential PET-MAD and D3 (264 atoms): 308 s on 16 vCPUs (Intel Xeon).", "r²SCAN+rVV10 potentials and edges of a bulk crystal in our DFT code (12 atoms): 6 s on 16 vCPUs (AMD EPYC).", "HSE06 band edges of a bulk crystal in our DFT code (12 atoms): 14 s on 16 vCPUs (Intel Xeon).", "r²SCAN+rVV10 relaxation of a slab in our DFT code, 5 runs (120 to 264 atoms): 155 to 1,899 s each on 16 vCPUs (Intel Xeon).", "r²SCAN+rVV10 single point of a slab in our DFT code, 2 runs (264 atoms): 279 to 648 s each on 60 vCPUs (AMD EPYC, Intel Xeon).", "r²SCAN+rVV10 single point of a slab in our DFT code, 3 runs (120 to 144 atoms): 148 to 328 s each on 16 vCPUs (Intel Xeon)."]}